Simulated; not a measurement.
{"formula": "MgAu3In5", "space_group": "C2/c", "property": "plasma frequency and Fermi velocity", "method": {"name": "r²SCAN", "program": "The DFT code and BoltzTraP2 26.3.1", "known_error": "In our tests on 28 metals, its plasma frequencies missed the measured ones by 13% in the median and were mostly too high, most of all in the magnets Fe and FeSn, at 1.7 and 2.6 times the measured."}, "notes": ["The sums over the Fermi surface are at 300 K, without spin–orbit coupling. The plasma frequency is Drude's, unscreened. All electrons are taken to have one mean free path λ, which isn't calculated. Correlations that make electrons heavier are left out."], "caution": "Some of these results are doubtful; see the notes after them.", "structure": {"cell": {"a": 14.586, "b": 6.522, "c": 9.229, "beta": 108.51}, "sites": [["Mg", "4e", 0, 0.2512, 0.25], ["Au", "4a", 0, 0, 0], ["Au", "8f", 0.1648, 0.4991, 0.3322], ["In", "4e", 0, 0.7515, 0.25], ["In", "8f", 0.1651, 0.2496, 0.5801], ["In", "8f", 0.1661, 0.2502, 0.0852]], "relaxed_in": "r²SCAN", "starting_structure": "a guess, made by putting other elements into another crystal's structure, and relaxing or resizing it with learned potentials"}, "values": {"plasma_frequency_eV": 5.92, "rms_fermi_velocity_1e5_m_per_s": 10.0, "resistivity_times_mean_free_path_1e-16_ohm_m2": 14.9, "lowest_plasma_frequency_eV": 5.81, "highest_plasma_frequency_eV": 6.14, "resistivity_times_mean_free_path_along_best_axis_1e-16_ohm_m2": 14.3, "resistivity_times_mean_free_path_along_worst_axis_1e-16_ohm_m2": 15.3}, "ground_state": {"method": "r²SCAN", "program": "dft", "energy_above_hull_meV_per_atom": 0, "magnetic_order": "none"}, "notes_on_the_results": {"notes": ["The plasma frequency is 6.14 eV at 3° from the normal to the bc plane, 5.82 along b and 5.81 at 3° from c, with a root mean square of 5.92. On their own k-mesh, these sums have 0.31 states per eV and atom at the Fermi level.", "The resistivity times λ is 14.3 × 10⁻¹⁶ Ω m² at 7° from the normal to the bc plane, 15.1 along b and 15.3 at 7° from c, with a harmonic mean of 14.9.", "A check of the slopes at some points suggests that the interpolation makes the plasma frequency about 4% too low."]}, "run_times": {"this_property": ["r²SCAN single point with band energies, 23 runs (18 atoms, 120 k-points): from 22 s (bands at 58 k-points) to 2.2 min (bands at 889 k-points) on 16 vCPUs, summing to 29 min.", "BoltzTraP2, band interpolation and Boltzmann transport, 5 runs (18 atoms): from 7 s (9 bands, 58 irreducible k-points) to 60 s (11 bands, 3,033 irreducible k-points) on 4 vCPUs (AMD EPYC), summing to 1.8 min.", "BoltzTraP2, band interpolation and Boltzmann transport (18 atoms, 10 bands, 8,004 irreducible k-points): 2.5 min on 32 vCPUs (AMD EPYC).", "Together these used 9.3 vCPU-hours."]}}